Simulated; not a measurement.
{"formula": "Ti2SiP3", "space_group": "P-4m2", "property": "plasma frequency and Fermi velocity", "method": {"name": "r²SCAN", "program": "The DFT code and BoltzTraP2 26.3.1", "known_error": "In our tests on 28 metals, its plasma frequencies missed the measured ones by 13% in the median and were mostly too high, most of all in the magnets Fe and FeSn, at 1.7 and 2.6 times the measured."}, "notes": ["BoltzTraP2 interpolated the bands from 228 irreducible k-points. The sums over the Fermi surface are at 300 K, without spin–orbit coupling. The plasma frequency is Drude's, unscreened. All electrons are taken to have one mean free path λ, which isn't calculated. Correlations that make electrons heavier are left out."], "values": {"plasma_frequency_eV": 3.76, "rms_fermi_velocity_1e5_m_per_s": 5.41, "resistivity_times_mean_free_path_1e-16_ohm_m2": 19.8, "lowest_plasma_frequency_eV": 1.61, "highest_plasma_frequency_eV": 4.46, "resistivity_times_mean_free_path_along_best_axis_1e-16_ohm_m2": 14.2, "resistivity_times_mean_free_path_along_worst_axis_1e-16_ohm_m2": 94.4}, "structure": {"cell": {"a": 3.358, "c": 7.626}, "sites": [["Ti", "2g", 0, 0.5, 0.2654], ["Si", "1a", 0, 0, 0], ["P", "1b", 0.5, 0.5, 0], ["P", "2g", 0, 0.5, 0.6064]], "relaxed_in": "r²SCAN", "starting_structure": "a guess, made by putting other elements into a structure that a learned potential had relaxed, and scaling its cell"}, "ground_state": {"method": "r²SCAN", "program": "dft", "energy_above_hull_meV_per_atom": 112, "magnetic_order": "none"}, "notes_on_the_results": {"notes": ["The plasma frequency is 4.46 eV in the ab plane and 1.61 along c, with a root mean square of 3.76. On their own k-mesh, these sums have 0.26 states per eV and atom at the Fermi level.", "The resistivity times λ is 14.2 × 10⁻¹⁶ Ω m² in the ab plane and 94.4 along c, with a harmonic mean of 19.8."]}, "run_times": {"this_property": ["r²SCAN single point with band energies, 3 runs (6 atoms, 576 k-points): from 9 s (bands at 92 k-points) to 19 s (bands at 320 k-points) on 4 vCPUs (AMD EPYC), summing to 40 s.", "BoltzTraP2, band interpolation and Boltzmann transport, 2 runs (6 atoms): 4 s (3 bands, 92 irreducible k-points) and 4 s (4 bands, 228 irreducible k-points) on 4 vCPUs (AMD EPYC).", "Together these used 3.2 vCPU-minutes."]}}